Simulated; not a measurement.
{"what": "One Ar atom of 50 eV hits a rearranged form of amorphous Si₃N₄ with F and NH, along the normal, as an ion from a plasma would", "aimed_at": "point 2 of an evenly scattered sequence", "series": "Other records change one of the energy, the projectile, the angle, the aim and the surface.", "method": "Born–Oppenheimer dynamics on r²SCAN forces from plane-wave PAW DFT in VASP, at a cutoff of 400 eV, with the PAW files Si_GW, N_GW_new, H_GW, F_GW_new and Ar_GW, the Γ point, Gaussian smearing of 0.08 eV and no dipole correction. Our script moved the atoms by velocity Verlet, with a varying time step. The slab was relaxed in r²SCAN, to forces of 0.02 eV/Å, and starts at rest, with no thermal or zero-point motion. The Ar arrives as a neutral atom with 50 eV far from the surface, and stands for an ion that has been neutralised on its way in. The atoms at the slab's back are on weak springs, with friction and a mass of at least 16 daltons, so that they take up the shock as a deep solid would. Atoms over 6.1 Å to the side of the first contact have a weaker friction, which takes up what would have spread sideways, unless the projectile has touched them or they're off their sites. Spin-polarised states are tried as atoms come loose. They're also tried every 70 steps while a bond is broken. If a trial's state is lower, and the atom or group that gains the moment is loose, that gets the difference back as motion, having been pulled back by too high a state. Otherwise the difference is lost. Whatever comes clear of the slab is taken out of the cell, and its energy is corrected for the rest of its way by calculating it and the slab apart. The run ends 60 fs after the last atom had 1 eV or was on its way out, or at a limit of time or steps. It goes on for up to 510 fs after the hardest collision while a halogen, or a projectile heavier than He, is driven in and most of the energy is potential, since it may then rebound. If a bond has changed, an atom other than H is over 2 Å from its place, or the slab has gained or lost an atom, it's then relaxed with its back held, which is a sudden quench.", "surface": "The slab was cut from a glass that learned NEP potentials quenched from the melt, and that r²SCAN+rVV10 relaxed to zero stress. Its lower part is held, and the cut bonds there are capped with H. The learned PET-MAD-S 1.6 annealed both the glass and the slab's top, and r²SCAN+rVV10 then chose among several forms. This is one patch of 1.2 nm² of one glass, whose sites differ from each other and from other patches'. Its top has tetrahedra that share an edge, which may be unusually reactive. All that, and any count in its name, describes the surface as it was first made. A further search with nothing added, on learned potentials and then in DFT, found a rearranged form, which is the start here. Its energy against the first, in eV a cell, is -0.44 in r²SCAN+rVV10, -0.82 in RPBE and -0.46 in rev-vdW-DF2. Back bonds broken: 2 Si–N. New ones: 2 Si–N. Pairs of tetrahedra that share an edge, which may be unusually reactive: 6, against 5 at first. A real surface needn't have this form. For this impact it was repeated sideways, to 2 times the area. The cell is Si₆₂N₈₂F₁₀H₃₆, over 233 Å², and 8.8 Å thick. Here only 54 atoms count as its back, and the rest are free.", "known_errors": "This is one trajectory, and no yield or mean. The first collision changes smoothly with the aim and the energy, but what leaves and what damage stays can change wholly with a shift of a few tenths of an Å, as a real surface's vibrations would bring. The surface is undamaged, where one under a plasma is soon disordered. The electrons stay in their ground state, so an ion's neutralisation energy and any heating of the electrons are left out. Along the part of its path that lies no more than 1 Å outside the slab, Lindhard and Scharff's formula puts the projectile's loss to them at 2.7 eV (5% of its energy), which is only a rough guide for so slow an atom, and ignores the slab's gap, which should lessen it. The usual cells' sizes and frictions were tested with the learned potential NEP89 and a ZBL repulsion, on 780 impacts of Ar at 25 to 75 eV on 13 surfaces, against cells of about 800 to 1,500 atoms, which for the amorphous ones were wider but no deeper. The projectile's fate was the same in 97%, and the energy that it kept differed by a mean 0.4% of the impact's. Where either cell lost an atom off its top, both lost as many in about 70%. The counts of broken bonds differed by 28% of their mean. This sort of impact hasn't been checked against measurements.", "doubts": ["Some of these results are doubtful; see the notes after them."], "depths": "Depths count down from the host's top, which is the highest atom of its own elements in the slab at rest, outside any loose molecule, and are negative above that. Bonds are judged by distance.", "first_atoms_near_the_line_of_flight_in_r²SCAN": [{"atom": "H", "depth_Å": 0.99, "off_the_line_by_Å": 0.33, "bonded_to": "1 N", "its_shortest_bond_Å": 1.02, "Bader_charge_e": 0.54}, {"atom": "N", "depth_Å": 1.76, "off_the_line_by_Å": 0.78, "bonded_to": "2 Si and 1 H", "its_shortest_bond_Å": 1.02, "Bader_charge_e": -2.06}, {"atom": "Si", "depth_Å": 2.75, "off_the_line_by_Å": 1.85, "bonded_to": "4 N", "its_shortest_bond_Å": 1.69, "Bader_charge_e": 3.09}, {"atom": "N", "depth_Å": 4.27, "off_the_line_by_Å": 1.02, "bonded_to": "3 Si", "its_shortest_bond_Å": 1.74, "Bader_charge_e": -2.29}], "outcome_in_r²SCAN": "The Ar hasn't left by the end, when it's 4.0 Å beneath the host's top, with 0.3 eV of kinetic energy. Nothing leaves within 319 fs. The impact reaches the slab's back, so the slab wasn't relaxed.", "the_trajectory_in_r²SCAN": {"fs": 319, "steps": 400, "the_projectile's_greatest_depth_Å": 4.64, "its_closest_approaches_Å": {"F": 2.16, "H": 1.3, "N": 1.67, "Si": 1.83}, "greatest_kinetic_energy_of_one_of_the_slab's_atoms_eV": {"Si": {"in_the_trajectory": 2.78, "from_a_head-on_collision_of_two_free_atoms": 48.48}, "N": {"in_the_trajectory": 8.54, "from_a_head-on_collision_of_two_free_atoms": 38.44}, "F": {"in_the_trajectory": 1.99, "from_a_head-on_collision_of_two_free_atoms": 43.68}, "H": {"in_the_trajectory": 4.59, "from_a_head-on_collision_of_two_free_atoms": 4.8}}, "where_the_energy_is_at_the_end_eV": {"the_motion_of_all_that_left": 0.0, "the_motion_of_all_that_stayed": 10.29, "potential_energy": 17.13, "taken_up_by_friction": 23.36, "lost_by_the_total's_error": -0.78}, "some_steps": {"columns": ["fs", "the projectile's depth, Å", "its kinetic energy, eV", "its nearest atom, Å", "the slab's kinetic energy, eV", "the potential energy, eV"], "rows": [[0.8, -1.97, 50.04, "H 2.97", 0.0, -0.03], [5.0, -1.32, 49.97, "H 2.33", 0.0, 0.07], [9.2, -0.67, 48.89, "H 1.71", 0.02, 1.13], [13.5, -0.02, 42.5, "H 1.31", 1.17, 6.39], [16.9, 0.43, 32.9, "H 1.52", 5.72, 11.43], [18.4, 0.61, 28.92, "N 1.68", 7.64, 13.5], [24.0, 1.22, 22.63, "N 1.76", 12.59, 14.82], [30.1, 1.8, 20.11, "N 2.14", 13.64, 16.32], [44.2, 2.92, 9.87, "N 1.83", 15.48, 24.68], [77.4, 3.44, 1.56, "N 2.46", 21.52, 25.68], [198.6, 4.27, 0.4, "Si 2.49", 13.88, 22.74], [279.6, 4.47, 0.24, "Si 2.70", 12.33, 17.41]]}}, "the_hardest_collision": {"about": "The step with the greatest force on the projectile, before anything had left. Its potential energy counts from the slab at rest and the projectile far away, and is a single point in each method on r²SCAN's structures.", "fs": 16.9, "depth_Å": 0.43, "nearest_atom": "H", "distance_Å": 1.52, "r²SCAN_force_eV_per_Å": 25.3, "the_projectile's_kinetic_energy_eV": 32.9, "potential_energy_eV": {"r²SCAN": 11.43, "r²SCAN+rVV10": 11.25, "PBEsol": 10.63, "RPBE": 11.78}, "the_methods'_spread": "1.15 eV, which is 2% of the impact's energy", "potential_energy_in_tests_eV": {"r²SCAN with a cutoff of 600 eV": 11.41}}, "starting_structure": {"about": "36 atoms at and beneath the first contact, relaxed in r²SCAN. All places are in Cartesian Å, with x and y from the aim, and z from the host's top. The line of flight crosses x = y = 0 at z = 2.67.", "cell": [[-10.136, 10.854, 0.0], [-11.321, -10.854, 0.0], [0.0, 0.0, 22.8]], "r²SCAN_gap_on_these_k-points_eV": 4.48, "atoms": ["F 3.79 -0.20 -0.33", "F -1.53 2.03 -0.37", "H -0.52 -4.44 -0.58", "F 0.49 -2.08 -0.72", "H 0.39 4.25 -0.75", "H 0.33 0.04 -0.99", "N 0.72 3.31 -0.98", "Si 2.35 3.21 -1.37", "Si -0.42 2.19 -1.52", "H -3.03 -1.16 -1.72", "N 0.34 0.70 -1.76", "Si 3.92 -0.87 -1.78", "N 2.22 -3.81 -1.82", "Si 1.26 -2.41 -2.09", "N 2.83 1.84 -2.31", "N 2.30 -1.04 -2.41", "Si -3.51 2.92 -2.41", "N -3.60 -1.38 -2.53", "Si 1.75 0.59 -2.75", "N 4.83 0.25 -2.77", "N -3.21 1.23 -2.86", "Si -0.53 -4.64 -2.95", "Si 4.44 1.97 -2.96", "N -1.12 2.58 -3.03", "N -0.08 -2.95 -3.13", "Si -4.29 -0.01 -3.28", "Si -1.80 1.15 -3.90", "Si -1.59 3.94 -4.04", "N -0.96 -0.34 -4.27", "N 1.53 0.92 -4.40", "Si -0.69 -2.04 -4.49", "Si 0.44 -0.03 -5.31", "N -1.90 -2.91 -5.34", "N 0.82 -1.73 -5.38", "N -2.13 1.55 -5.58", "Si 1.95 1.78 -5.86"]}, "notes_on_the_results": {"doubts": ["The run reached its limit of steps at 319 fs, so more might yet have happened."]}, "run_times": ["r²SCAN relaxation in VASP, 2 runs (190 atoms): 3,212 to 3,741 s each on 32 vCPUs (AMD EPYC, Intel Xeon).", "single points of a free atom or molecule in VASP, in several spin states (r²SCAN), 2 runs (1 atoms): 32 to 34 s each on 16 vCPUs (AMD EPYC, Intel Xeon).", "a leg of a r²SCAN trajectory in VASP, 7 runs (191 atoms): 6,671 to 8,272 s each on 32 vCPUs (AMD EPYC, Intel Xeon).", "single points in VASP (r²SCAN, r²SCAN+rVV10, PBEsol, RPBE), 2 runs (190 to 191 atoms): 382 to 456 s each on 32 vCPUs (AMD EPYC, Intel Xeon).", "single points of a free atom or molecule in VASP, in several spin states (r²SCAN, r²SCAN+rVV10, PBEsol, RPBE) (1 atoms): 54 s on 16 vCPUs (AMD EPYC).", "r²SCAN single point in VASP, with Bader's charges by critic2 (190 atoms): 361 s on 32 vCPUs (AMD EPYC).", "single point in VASP (r²SCAN), 2 runs (190 to 191 atoms): 275 to 292 s each on 32 vCPUs (AMD EPYC)."]}